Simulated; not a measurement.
{"film": "amorphous Ga–Zn oxide (Ga:Zn = 5:1)", "defect": "an oxygen vacancy", "series": "Oxygen vacancies in amorphous Ga–Zn oxide (Ga:Zn = 5:1), from site to site", "method": "Plane-wave PAW DFT in our DFT code, at the one k-point (¼, ¼, ¼) and at the film's own fixed lattice. r²SCAN found the structures, with the middle of a smooth cutoff at 330 eV in the searches and then at 540 eV. HSE06, DD-PBE0 and HISS are single points at those structures, at 510 eV. DD-PBE0 has 1/ε∞ = 0.309 of exact exchange, by the film's calculated ε∞, and HISS is a double range-separated hybrid. An even number of electrons was relaxed without spin, and then tested for a lower magnetic state in r²SCAN, but in the hybrids only at saddles with a narrow gap. \"HSE06, relaxed\" is no single point, but has each structure converged again in HSE06. At each charge DFT relaxed starting structures about the site, and for a full shell that stayed there a learned potential proposed more. The lowest form at the site was taken, which needn't be the lowest in the cell. Where hops were searched, it then settled, step by step, into any lower minimum that it reaches with its electrons kept, either over less than 0.2 eV or, if that minimum is no hop away, by a way no higher than its lowest hop. Values are for the settled form unless they say otherwise. A vacancy lies at that O site of the perfect film which is left over when all O are matched to those by the least movement, so it can move while trapped electrons stay on some of the same metals. An ionised one often settles at another site, and its main level then includes that move. Annealing, which wasn't done, would let an ionised one find lower sites and the glass close up further about it, and so raise its levels. A hop moves an O or H by over 1.5 Å to another site, or changes what an H is bonded to. It keeps any trapped electrons at every minimum and saddle on its way, and in r²SCAN has a barrier back of at least 0.15 eV. Its barrier is r²SCAN's highest saddle over the start, with no zero-point energy or correction for images. Where it has several, those within 0.1 eV of that one were tested too, and some lower ones, as where its prefactor is large. Its rate adds the waiting time over any of them that lengthens the wait by a quarter or more in some method. An untested one may still be the slowest. A rate is along that one way, and counts no time in any minimum but the start. A hop's end may fall further. A single hop may be undone, so these aren't the activation energies of diffusion. Climbing-image nudged elastic bands (NEBs) ran towards the likeliest neighbouring minima. A saddle was sought at each hump, and any that converged was relaxed down both sides, until saddles, or NEBs with no hump, joined the two ends, or a few rounds had run. The lowest hops found are given, with each sort of end in turn. Rates are from harmonic transition-state theory with quantum modes and no thermal expansion, times Skodje and Truhlar's tunnelling factor for a parabolic barrier. A prefactor is one saddle's rate divided by exp(−barrier/kT), so it includes the zero-point energy, which the barrier leaves out. Every method's rate has r²SCAN's prefactor, in which any other mode within 15 cm⁻¹ of zero counts as 15. The modes are the whole cell's, at the lower cutoff. Structures and charges are r²SCAN's. In, Ga and Zn count as bonded to O within 2.65, 2.35 and 2.5 Å, and to H within 2.45, 2.2 and 2.25. A bond to O is broken or made if it passes that by 0.15 Å on both sides. Coordinates are in Å from the O, the vacant site, the H or the middle of two H.", "film's_making": "The film is modelled by 8 cubic, periodic and stoichiometric cells of 174 atoms, with no surface and no hydrogen of their own. A learned potential cooled each from a melt, at 10 K/ps from 1,900 to 700 K, at no pressure. r²SCAN relaxed the cells to zero pressure, though a cube keeps a shear stress of about 1 GPa, and aged them: it put a vacancy (neutral, and +2) or a proton at each O, or a hydride beside each metal atom, relaxed, undid that and relaxed again, and kept any form that was over 0.04 eV lower with no O–O or metal–metal bond. A wider search can still find lower ones. A sputtered or ALD film isn't made so, and its structure may differ.", "known_errors": "At 34 sites r²SCAN's search was repeated with twice the effort and another seed. Of their 50 lowest barriers, 37 stayed within 0.05 eV. The rest moved by a median of 24%, and three several-fold, mostly as the defect began in another form. At the full cutoff and with opposite finite differences, 12 hops' r²SCAN prefactors moved by 0.08 of a decade (root mean square; 20%), but the harmonic approximation itself wasn't tested. Converged again in cells eight times as large, in r²SCAN at the lower cutoff, 61 barriers moved by 0.10 eV (root mean square; 12% of their mean), and most where the defect rearranges the film widely. Nine more had saddles whose filled level lay over r²SCAN's conduction edge or within 0.3 eV of it, and at least four of those ionised. Even with their electrons kept at the defect, the nine fell by 25% on average (17% in HSE06 at those structures), and two by over 75%. At the same structures, 31 r²SCAN barriers differed in VASP by 0.05 eV (root mean square; 6%). Against the RPA at the same structures, 36 barriers of defects with H were on average 12% lower in r²SCAN, and 7 to 8% in HSE06 and DD-PBE0, while HISS's scattered by 12%. For 24 of bare vacancies, the root mean square difference was 5% in HSE06 and DD-PBE0, 10% in r²SCAN and 14% in HISS. ", "lab_check": "We found no measured barrier or rate that is known to be this defect's, so these values are unchecked. Models of films' anneals and transistors' drift that were built on like calculations have missed their tests against measurements.", "cell": {"atoms": "Ga60 Zn12 O102", "side_Å": 12.89, "film's_density_g/cm³": 5.2}, "site": "cell 2, site 131 (Ga2Zn), an O that was chosen at random, apart from its cell's others", "charges": [{"charge": "+2", "start": {"vacant_O_site_in_the_perfect_film": {"its_metals_(and_how_many_O_each_has)": "Ga at 1.84 Å (4 O), Ga at 1.89 Å (5 O), Zn at 2.07 Å (4 O)", "Bader_charge_e": -1.31, "electron's_potential_energy_over_the_mean_at_O_eV": 0.11}}, "search": "13 relaxations at neighbouring places, 43 NEBs and 34 saddles", "hops": [{"hop": "the vacancy moves", "saddles_on_the_way": 4, "at_the_highest": "a rearrangement on the way", "film's_change": {"furthest_move": "O by 2.14 Å", "move_over_0.5_Å": "14 O, 6 Ga and 3 Zn", "bonds_broken": "6 Ga–O and 2 Zn–O", "bonds_made": "8 Ga–O and 5 Zn–O"}, "saddle": {"its_unstable_mode_moves_most": "Ga", "moving_O's_metals": "Ga at 1.91 Å (4 O), Ga at 1.95 Å (4 O), Zn at 2.04 Å (4 O)", "atoms_within_3.5_Å_of_the_moving_O_xyz": "O 0.00 0.00 0.00; Ga 1.22 -1.03 -1.05; Ga 1.05 -0.53 1.55; Zn -1.27 0.61 -1.47; Ga -1.98 0.32 1.28; O 2.03 -1.69 0.47; O -2.46 1.46 -0.04; O 0.18 -1.17 -2.64; O 1.36 1.07 2.38; O -2.52 -1.39 0.95; O 0.01 -1.46 2.75; O -2.47 -0.80 -2.15; O -1.43 1.02 2.92; O -0.09 -3.39 0.54", "imaginary_wavenumber_cm⁻¹": 102}, "end": {"metals_about_the_emptied_site": "Ga3"}, "end_over_the_start_eV": {"r²SCAN": 0.74, "HSE06": 0.79, "DD-PBE0": 0.83, "HISS": 0.98, "HSE06, relaxed": 0.79}, "barrier_eV": {"r²SCAN": 1.62, "HSE06": 1.66, "DD-PBE0": 1.67, "HISS": 1.74, "HSE06, relaxed": 1.67}, "barrier's_range_across_methods": {"eV": 0.12, "percent_of_their_mean": 7}, "zero-point_change_eV": -0.03, "other_saddles_that_slow_it": [{"over_r²SCAN's_highest_eV": {"r²SCAN": -0.04, "HSE06": -0.08, "DD-PBE0": -0.12, "HISS": -0.19}, "imaginary_wavenumber_cm⁻¹": 53, "zero-point_change_eV": 0.0, "prefactor_THz": {"100 °C": 53.0, "250 °C": 66.0, "400 °C": 73.0}}, {"over_r²SCAN's_highest_eV": {"r²SCAN": -0.14, "HSE06": -0.15, "DD-PBE0": -0.16, "HISS": -0.14}, "imaginary_wavenumber_cm⁻¹": 94, "zero-point_change_eV": -0.04, "prefactor_THz": {"100 °C": 87.0, "250 °C": 80.0, "400 °C": 78.0}}], "rates": {"100 °C": {"prefactor_THz": 240.0, "log10_of_the_rate_per_second": {"r²SCAN": -7.9, "HSE06": -8.2, "DD-PBE0": -8.3, "HISS": -9.1, "HSE06, relaxed": -8.3}, "range_in_decades": 1.2}, "250 °C": {"prefactor_THz": 240.0, "log10_of_the_rate_per_second": {"r²SCAN": -1.7, "HSE06": -1.8, "DD-PBE0": -1.9, "HISS": -2.4, "HSE06, relaxed": -1.9}, "range_in_decades": 0.8}, "400 °C": {"prefactor_THz": 250.0, "log10_of_the_rate_per_second": {"r²SCAN": 1.8, "HSE06": 1.6, "DD-PBE0": 1.6, "HISS": 1.2, "HSE06, relaxed": 1.6}, "range_in_decades": 0.6}}, "notes": ["Its rates count the other saddles given too, while the barrier and the prefactor beside them are those of r²SCAN's highest alone. A height over it is from single points at both saddles, as the search left them, with spin tested only at a narrow gap. Relaxed HSE06 takes HSE06's."]}, {"hop": "the vacancy moves", "saddles_on_the_way": 3, "film's_change": {"furthest_move": "O by 2.30 Å", "move_over_0.5_Å": "8 O, 2 Ga and 2 Zn", "bonds_broken": "7 Ga–O and 1 Zn–O", "bonds_made": "7 Ga–O and 3 Zn–O"}, "saddle": {"its_unstable_mode_moves_most": "O", "moving_O's_metals": "Ga at 1.80 Å (4 O), Ga at 1.88 Å (4 O)", "atoms_within_3.5_Å_of_the_moving_O_xyz": "O 0.00 0.00 0.00; Ga -0.54 1.72 0.05; Ga -1.27 -1.29 0.49; Ga -0.18 -1.04 -2.25; O -1.62 -1.54 -1.29; O -0.39 2.33 1.75; O -0.29 -2.80 1.00; Zn 2.87 -0.57 0.63; O 0.58 2.97 -0.73; O -2.34 2.12 -0.25; O 0.85 -2.58 -1.80; O 2.96 -0.64 -1.35; O -2.74 -1.27 1.62; Ga -0.20 1.29 3.22", "imaginary_wavenumber_cm⁻¹": 113}, "end": {"metals_about_the_emptied_site": "Ga4"}, "end_over_the_start_eV": {"r²SCAN": 0.66, "HSE06": 0.71, "DD-PBE0": 0.7, "HISS": 0.75, "HSE06, relaxed": 0.71}, "barrier_eV": {"r²SCAN": 1.96, "HSE06": 2.01, "DD-PBE0": 2.02, "HISS": 2.09, "HSE06, relaxed": 2.0}, "barrier's_range_across_methods": {"eV": 0.13, "percent_of_their_mean": 7}, "zero-point_change_eV": -0.03, "rates": {"100 °C": {"prefactor_THz": 150.0, "log10_of_the_rate_per_second": {"r²SCAN": -12.3, "HSE06": -12.9, "DD-PBE0": -13.1, "HISS": -14.1, "HSE06, relaxed": -12.8}, "range_in_decades": 1.8}, "250 °C": {"prefactor_THz": 150.0, "log10_of_the_rate_per_second": {"r²SCAN": -4.7, "HSE06": -5.1, "DD-PBE0": -5.3, "HISS": -6.0, "HSE06, relaxed": -5.1}, "range_in_decades": 1.3}, "400 °C": {"prefactor_THz": 160.0, "log10_of_the_rate_per_second": {"r²SCAN": -0.5, "HSE06": -0.8, "DD-PBE0": -0.9, "HISS": -1.5, "HSE06, relaxed": -0.8}, "range_in_decades": 1.0}}}, {"hop": "the vacancy moves", "saddles_on_the_way": 5, "at_the_highest": "a rearrangement on the way", "film's_change": {"furthest_move": "O by 2.73 Å", "move_over_0.5_Å": "7 O, 8 Ga and 4 Zn", "bonds_broken": "7 Ga–O and 2 Zn–O", "bonds_made": "7 Ga–O and 3 Zn–O"}, "saddle": {"its_unstable_mode_moves_most": "O", "moving_O's_metals": "Ga at 1.82 Å (4 O), Ga at 1.84 Å (4 O), Zn at 2.37 Å (5 O)", "atoms_within_3.5_Å_of_the_moving_O_xyz": "O 0.00 0.00 0.00; Ga 0.83 1.05 -1.23; Ga -0.11 0.25 1.82; Zn -1.79 -1.27 -0.87; O -0.23 -2.49 -0.63; Ga 0.83 -2.36 0.77; O 0.84 -1.32 2.27; O -2.80 0.31 -0.65; O 1.54 2.44 -0.32; O 0.74 1.74 2.37; O -0.15 0.93 -2.93; O -1.74 0.16 2.70; O 2.35 0.90 -2.36", "imaginary_wavenumber_cm⁻¹": 83}, "end": {"metals_about_the_emptied_site": "Ga3"}, "end_over_the_start_eV": {"r²SCAN": 2.09, "HSE06": 2.15, "DD-PBE0": 2.15, "HISS": 2.29, "HSE06, relaxed": 2.14}, "barrier_eV": {"r²SCAN": 2.54, "HSE06": 2.6, "DD-PBE0": 2.61, "HISS": 2.74, "HSE06, relaxed": 2.6}, "barrier's_range_across_methods": {"eV": 0.2, "percent_of_their_mean": 8}, "zero-point_change_eV": -0.04, "other_saddles_that_slow_it": [{"over_r²SCAN's_highest_eV": {"r²SCAN": -0.19, "HSE06": -0.19, "DD-PBE0": -0.15, "HISS": -0.07}, "imaginary_wavenumber_cm⁻¹": 110, "zero-point_change_eV": -0.05, "prefactor_THz": {"100 °C": 41.0, "250 °C": 35.0, "400 °C": 33.0}}], "rates": {"100 °C": {"prefactor_THz": 610.0, "log10_of_the_rate_per_second": {"r²SCAN": -19.5, "HSE06": -20.4, "DD-PBE0": -20.6, "HISS": -22.7, "HSE06, relaxed": -20.4}, "range_in_decades": 3.2}, "250 °C": {"prefactor_THz": 600.0, "log10_of_the_rate_per_second": {"r²SCAN": -9.8, "HSE06": -10.4, "DD-PBE0": -10.6, "HISS": -12.3, "HSE06, relaxed": -10.4}, "range_in_decades": 2.5}, "400 °C": {"prefactor_THz": 600.0, "log10_of_the_rate_per_second": {"r²SCAN": -4.5, "HSE06": -4.9, "DD-PBE0": -5.2, "HISS": -6.6, "HSE06, relaxed": -4.9}, "range_in_decades": 2.1}}, "notes": ["Its rates count the other saddle given too, while the barrier and the prefactor beside them are those of r²SCAN's highest alone. A height over it is from single points at both saddles, as the search left them, with spin tested only at a narrow gap. Relaxed HSE06 takes HSE06's."]}]}, {"charge": "0", "start": {"vacant_O_site_in_the_perfect_film": {"its_metals_(and_how_many_O_each_has)": "Ga at 1.84 Å (4 O), Ga at 1.89 Å (5 O), Zn at 2.07 Å (4 O)", "Bader_charge_e": -1.31, "electron's_potential_energy_over_the_mean_at_O_eV": 0.11}, "trapped_electrons": {"of_the_highest_filled_level": "Ga with 3 O has 23% (and gains 0.75 e), Ga with 4 O has 15% (and gains 0.44 e)", "closest_of_those_metals": "Ga–Ga at 2.58 Å, against 3.12 in the perfect film"}}, "search": "14 relaxations at neighbouring places, 12 NEBs and 10 saddles", "ionising": "It can give electrons to the conduction band. In r²SCAN the lowest such way found has its top 0.98 eV over the start. That is only an upper bound, and has no rate, since the band lies well over its true edge at this k-point. That way is lower than any hop that was found at this charge, so in r²SCAN it would probably ionise first.", "hops": [{"hop": "the vacancy moves", "saddles_on_the_way": 1, "film's_change": {"furthest_move": "O by 2.47 Å", "move_over_0.5_Å": "1 O and 1 Zn", "bonds_broken": "2 Ga–O and 1 Zn–O", "bonds_made": "2 Ga–O"}, "saddle": {"its_unstable_mode_moves_most": "O", "moving_O's_metals": "Ga at 1.92 Å (4 O), Ga at 1.97 Å (4 O), Zn at 1.99 Å (4 O)", "atoms_within_3.5_Å_of_the_moving_O_xyz": "O 0.00 0.00 0.00; Ga -1.71 -0.61 -0.63; Ga 0.54 0.72 -1.75; Zn 0.54 -0.25 1.90; Ga 0.71 -2.10 -0.90; O -1.16 -0.08 -2.34; O -1.12 -2.39 -0.52; O 0.12 2.51 -1.99; O 1.79 1.11 2.44; O -1.63 2.99 0.35; O -3.38 -0.64 0.12", "imaginary_wavenumber_cm⁻¹": 246}, "end": {"trapped_electrons": {"of_the_highest_filled_level": "Ga with 3 O has 21% (and gains 0.61 e), Ga with 3 O has 20% (and gains 0.61 e)", "closest_of_those_metals": "Ga–Ga at 2.53 Å, against 3.02 in the perfect film"}, "metals_about_the_emptied_site": "Ga2Zn"}, "end_over_the_start_eV": {"r²SCAN": 0.12, "HSE06": 0.14, "DD-PBE0": 0.17, "HISS": 0.2, "HSE06, relaxed": 0.14}, "barrier_eV": {"r²SCAN": 1.68, "HSE06": 1.99, "DD-PBE0": 2.27, "HISS": 2.57, "HSE06, relaxed": 1.98}, "barrier's_range_across_methods": {"eV": 0.89, "percent_of_their_mean": 43}, "zero-point_change_eV": -0.09, "rates": {"100 °C": {"prefactor_THz": 2800.0, "log10_of_the_rate_per_second": {"DD-PBE0": -15.1, "HSE06, relaxed": -11.3}, "range_in_decades": 3.9}, "250 °C": {"prefactor_THz": 2000.0, "log10_of_the_rate_per_second": {"DD-PBE0": -6.5, "HSE06, relaxed": -3.8}, "range_in_decades": 2.8}, "400 °C": {"prefactor_THz": 1800.0, "log10_of_the_rate_per_second": {"DD-PBE0": -1.7, "HSE06, relaxed": 0.4}, "range_in_decades": 2.1}}, "notes": ["At the saddle, in r²SCAN, HSE06 and HISS, the highest filled level lies over the conduction edge or within 0.3 eV of it, so in a larger cell the band may take its electrons.", "At the saddle, in DD-PBE0 and HISS, two electrons are unpaired, though the structure was found without spin.", "Its prefactor is unusually large, as the modes are much softer at the saddle. The harmonic rate may be too high."]}]}], "note_on_the_runs": "A run of rough relaxations has up to four, with the time of all and the steps of the longest.", "run_times": ["rough r²SCAN relaxations of a search, in our DFT code, 8 runs (173 atoms): 253 to 707 s each on 4 vCPUs (AMD EPYC, Intel Xeon).", "rough r²SCAN bands, with their saddles and descents, in our DFT code, 55 runs (173 atoms): 178 to 9,462 s each on 4 vCPUs (AMD EPYC, Intel Xeon).", "r²SCAN saddle search and single point, in our DFT code, 5 runs (173 atoms): 291 to 1,229 s each on 8 vCPUs (Intel Xeon).", "single points in HSE06, DD-PBE0, HISS, with the search for lower states, in our DFT code, 8 runs (173 atoms): 37 to 271 s each on one H100.", "HSE06 saddle search and single point, in our DFT code, 4 runs (173 atoms): 25 to 46 s each on one H100.", "r²SCAN relaxation and single point, in our DFT code, 4 runs (173 atoms): 294 to 766 s each on 8 vCPUs (Intel Xeon).", "HSE06 relaxation and single point, in our DFT code, 4 runs (173 atoms): 21 to 22 s each on one H100.", "the whole cell's rough r²SCAN force constants, by finite differences, in our DFT code, 10 runs (173 atoms): 164 to 230 s each on one H100.", "single points in r²SCAN, HSE06, DD-PBE0, HISS, with the search for lower states, in our DFT code, 6 runs (173 atoms): 43 to 63 s each on one H100."]}